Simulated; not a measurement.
{"series": "Al at the Σ5 (001) twist boundary of fcc metals", "what_changes": "the host", "about": "These values are gathered from the members' own records, and the series may have further members that aren't given here. A pair of members is compared in the methods that have both. The methods disagree on it if two put it in opposite orders, each by more than any stated margin, and it's otherwise too close to tell if one is within that margin. Signs are counted likewise. A percentage is null where the mean size is within the margin. Agreement between methods doesn't show that they're right.", "quantities": [{"quantity": "segregation energy, in eV: the guest's lowest form at the boundary less its lowest in the bulk, so negative where it's bound", "methods_and_checks": ["r²SCAN relaxations, from a learned potential's search, with the other methods as single points on those structures, scaled to their own lattices. They're at 0 K, with one guest in a small periodic cell. In our tests on 14 cases in metals, twice the area moved the lowest segregation energy by 0.04 eV on average (6% of the mean size, and at most 0.20 eV), and the change in the work of separation by 0.05 eV on average (5% of the mean size, and at most 0.39 eV). Harder searches on other potentials found a form over 0.05 eV lower, in the bulk or at the boundary, in none of 40 random cases, and on the faces in 1 of 40. This sort missed its lab check, of segregation energies in metals. Differences between guests' enthalpies in one metal were off by 0.43 eV, or 139% of their measured size. The median of three of our higher-energy boundaries stood for a polycrystal. Ours is the lowest site's energy at 0 K, while a measurement is made hot, and averages over many sites."], "members": [{"member": "Cu", "r²SCAN": -0.1, "PBEsol": -0.13, "RPBE": -0.05}, {"member": "Rh", "r²SCAN": -0.13, "PBEsol": -0.2, "RPBE": -0.14}, {"member": "Ir", "r²SCAN": -0.2, "PBEsol": -0.25, "RPBE": -0.21}], "agreement": {"margin": 0.05, "all methods": {"on_each_member's_sign": {"agree": 2, "disagree": 0, "too_close_to_tell": 1}, "on_each_pair's_order": {"agree": 1, "disagree": 0, "too_close_to_tell": 2}}, "PBEsol against r²SCAN": {"on_each_member's_sign": {"agree": 3, "disagree": 0}, "on_each_pair's_order": {"agree": 1, "disagree": 0, "too_close_to_tell": 2}, "mean_difference": -0.05, "mean_absolute_difference_as_percent_of_the_mean_size": 34.9, "mean_absolute_difference_in_changes_between_members_as_percent_of_their_mean_size": 40.0}, "RPBE against r²SCAN": {"on_each_member's_sign": {"agree": 2, "disagree": 0, "too_close_to_tell": 1}, "on_each_pair's_order": {"agree": 2, "disagree": 0, "too_close_to_tell": 1}, "mean_difference": 0.01, "mean_absolute_difference_as_percent_of_the_mean_size": 16.3, "mean_absolute_difference_in_changes_between_members_as_percent_of_their_mean_size": 60.0}}}, {"quantity": "change in the ideal work of separation, in eV for each guest, when the boundary is parted into two free faces, with the guest in its lowest form on or just under either face", "methods_and_checks": ["r²SCAN relaxations, from a learned potential's search, with the other methods as single points on those structures, scaled to their own lattices. They're at 0 K, with one guest in a small periodic cell. In our tests on 14 cases in metals, twice the area moved the lowest segregation energy by 0.04 eV on average (6% of the mean size, and at most 0.20 eV), and the change in the work of separation by 0.05 eV on average (5% of the mean size, and at most 0.39 eV). Harder searches on other potentials found a form over 0.05 eV lower, in the bulk or at the boundary, in none of 40 random cases, and on the faces in 1 of 40. This sort passed its lab check, of the sign of a guest's effect on cohesion in metals. Most of those measurements are loose, and the size of the change is unchecked."], "members": [{"member": "Cu", "r²SCAN": 0.02, "PBEsol": 0.03, "RPBE": 0.13}, {"member": "Rh", "r²SCAN": -0.03, "PBEsol": -0.05, "RPBE": 0.0}, {"member": "Ir", "r²SCAN": -0.37, "PBEsol": -0.38, "RPBE": -0.18}], "agreement": {"margin": 0.05, "all methods": {"on_each_member's_sign": {"agree": 1, "disagree": 0, "too_close_to_tell": 2}, "on_each_pair's_order": {"agree": 2, "disagree": 0, "too_close_to_tell": 1}}, "PBEsol against r²SCAN": {"on_each_member's_sign": {"agree": 1, "disagree": 0, "too_close_to_tell": 2}, "on_each_pair's_order": {"agree": 2, "disagree": 0, "too_close_to_tell": 1}, "mean_difference": -0.00667, "mean_absolute_difference_as_percent_of_the_mean_size": 9.5, "mean_absolute_difference_in_changes_between_members_as_percent_of_their_mean_size": 7.7}, "RPBE against r²SCAN": {"on_each_member's_sign": {"agree": 1, "disagree": 0, "too_close_to_tell": 2}, "on_each_pair's_order": {"agree": 2, "disagree": 0, "too_close_to_tell": 1}, "mean_difference": 0.11, "mean_absolute_difference_as_percent_of_the_mean_size": 78.6, "mean_absolute_difference_in_changes_between_members_as_percent_of_their_mean_size": 41.0}}}]}